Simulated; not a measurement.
{"material": "R-3 ZnTiO₃(10-14) on Fm-3m HfO₂(110)", "family": "junctions of semiconductors and insulators", "design": {"substrate": "HfO2 Fm-3m", "film": "ZnTiO3", "fit": 1}, "method": "One abrupt interface between two stoichiometric slabs in vacuum, at 0 K, with the film strained to the substrate. Indices are on the axes of each space group's standard setting. Each crystal was relaxed beforehand in r²SCAN+rVV10 in VASP. The learned potential PET-MAD ranked its faces and endings, and with D3 chose the arrangement, and but for magnetic metals and some other magnets set the film's thinning and inner displacements and each slab's far face, which DFT holds as they are. r²SCAN+rVV10 in our DFT code (PAW, 480 eV, dipole correction) relaxed up to 6 Å on each side of the interface, and the same atoms of each slab alone, for up to three pairs of endings. The values are those of the pair with the highest work of separation less the cost of its two cuts, which is the potential's less what the bare slabs gain in DFT. Band edges are those of the unstrained bulk crystals in HSE06, plus any spin–orbit shift from r²SCAN in VASP, lined up by the atoms' potentials in each slab's middle, and followed to the interface along any field there.", "check_against_measurements": {"summary": "The valence offsets were compared with published measurements on 103 pairs, whatever face was measured, and the conduction offsets on 40, many of them derived from measured gaps. They were 0.91 and 0.93 eV off (root mean square). Half of the valence offsets were within 0.38 eV, but 19 missed by over 1 eV, and the worst by 3.9 eV. Sorted afterwards, those with a face that is said to be made neutral by a partly filled plane, or with a warning of a field, did no better than predicting no change, and those with a gap of over 6 eV were about 1.2 eV off. The work and the dipole are unchecked. About a fifth of the library was added after this comparison: most of its magnets, ordered alloys and semimetals, every crystal of over 24 atoms, and those with Pr, Nd or a noble gas.", "properties": {"valence offset": {"bar": "missed, with a mean error in a change of 0.92 eV, against a bar of 0.35 and 1.76 for predicting no change", "least_change_taken_as_resolved": "0.95 eV"}, "conduction offset": {"bar": "missed, with a mean error in a change of 0.70 eV, against a bar of 0.35 and 1.42 for predicting no change", "least_change_taken_as_resolved": "0.95 eV"}}}, "known_limit": "Our DFT code often warns that a k-mesh, which is shifted off Γ, lacks the crystal's symmetry. For 107 bulk crystals with that warning, the HSE06 gaps were within 0.1 eV of VASP's. Its effect on the slabs is untested.", "warnings": ["Nothing tests how far the two crystals would react in time, or whether this interface could be grown. Other faces, endings or oxygen contents can give very different values."], "caution": "Some of these results are doubtful; see the notes after them.", "substrate": {"formula": "HfO2", "space_group": "Fm-3m", "lattice_lengths_A": [5.038, 5.038, 5.038], "face": "(110)", "cells_in_the_ending": 1, "outer_planes_before_relaxing": "HfO₂, HfO₂ at 1.8 Å", "on_the_relaxed_bare_face": "each element's outermost atom lies at a depth of 0.0 Å for O and 0.3 Å for Hf", "hse06_gap_eV": 5.43, "r2scan_rvv10_gap_without_spin_orbit_coupling_eV": 4.29, "spin_orbit_coupling_included": true, "bare_ionisation_energy_eV": 6.62, "bare_electron_affinity_eV": 1.19}, "film": {"formula": "ZnTiO3", "space_group": "R-3", "lattice_lengths_A": [5.069, 5.069, 13.822], "face": "(10-14)", "cells_in_the_ending": 1, "outer_planes_before_relaxing": "O, O₂ at 0.7 Å, ZnTi at 1.1 Å, ZnTi at 1.5 Å (the cut goes through a plane of O₂, and leaves it partly filled, with O)", "on_the_relaxed_bare_face": "each element's outermost atom lies at a depth of 0.0 Å for O, 0.9 Å for Ti and 1.2 Å for Zn", "note": "The lattice lengths are the unstrained crystal's, and the bare levels the strained film's.", "hse06_gap_eV": 4.76, "r2scan_rvv10_gap_without_spin_orbit_coupling_eV": 3.45, "spin_orbit_coupling_included": true, "bare_ionisation_energy_eV": 8.45, "bare_electron_affinity_eV": 3.69}, "fit": "1 cell of ZnTiO₃(10-14) on 2 of HfO₂(110), with [1-210] along [001], in 35.9 Å² and 136 atoms; the film is strained by −0.6% and −4.4% in the plane and +3.4% along its normal", "values": {"valence_offset_eV": -0.74, "conduction_offset_eV": -1.41, "work_of_separation_J_per_m2": 1.87, "shortest_distance_across_A": 1.82, "interface_dipole_eV": 1.09, "alignment": "staggered (type II), with the lower conduction edge in ZnTiO₃ and the higher valence edge in HfO₂"}, "standard_errors": {}, "definitions": {"valence_offset_eV": "The film's valence edge less the substrate's.", "conduction_offset_eV": "The film's conduction edge less the substrate's.", "work_of_separation_J_per_m2": "The energy to part the interface into two relaxed slabs, with the film still strained.", "shortest_distance_across_A": "The shortest distance between an atom of the substrate and one of the film.", "interface_dipole_eV": "How far joining raises the film's levels against the substrate's, from where a common vacuum level puts them."}, "search": ["the learned potential PET-MAD, with D3's dispersion, relaxed 32 placings, and has a work of separation of 1.92 J/m² for this one", "HfO₂ ends, before relaxing and in one cell of its face, in HfO₂, HfO₂ at 1.8 Å", "ZnTiO₃ ends, before relaxing and in one cell of its face, in O, O₂ at 0.7 Å, ZnTi at 1.1 Å, ZnTi at 1.5 Å (the cut goes through a plane of O₂, and leaves it partly filled, with O)"], "other_endings": [], "bonding": "shortest distance across 1.82 Å (Ti–O, the film's atom first); contacts within 1.17 times their covalent radii and 0.7 Å of both atoms' shortest: Ti–O 2.8 per nm² at 1.82 Å, O–Hf 5.6 per nm² at 2.04–2.19 Å", "structure": {"cell_A": [[0.0, 5.038, 0.0], [-7.125, 0.0, 0.0], [0.0, 0.0, 53.76]], "symbols": "Hf O O Hf O O Hf O O Hf O O Hf O O Hf O O Hf O O Hf O O Hf O O Hf O O Hf O O Hf O O Hf O O Hf O O Hf O O Hf O O Hf O O Hf O O Hf O O Hf O O Hf O O Hf O O O O O Ti Zn Zn Ti O O O O O O Ti Zn Zn Ti O O O O O O Ti Zn Zn Ti O O O O O O Ti Zn Zn Ti O O O O O O Ti Zn Zn Ti O O O O O O Ti Zn Zn Ti O O O O O O Ti Zn Zn Ti O O O", "substrate_atoms": 66, "positions_from_the_learned_potential_A": [[-7.12, 5.03, 7.65], [-1.78, 1.21, 7.4], [-1.78, 3.82, 7.39], [-1.78, 2.52, 9.05], [-7.12, 3.76, 9.22], [-3.56, 1.26, 9.22], [-3.56, 0.0, 11.07], [-1.78, 1.26, 11.0], [-1.78, 3.78, 11.0], [-1.78, 2.52, 12.79], [-3.56, 3.78, 12.79], [-0.0, 1.26, 12.79], [-3.56, 0.0, 14.57], [-1.78, 1.26, 14.57], [-1.78, 3.78, 14.57], [-1.78, 2.52, 16.35], [-3.56, 3.78, 16.35], [-3.56, 1.26, 16.35], [-3.56, 0.0, 18.13], [-1.78, 1.26, 18.13], [-1.78, 3.78, 18.13], [-1.78, 2.52, 19.91], [-3.56, 3.78, 19.91], [-3.56, 1.26, 19.91], [-3.6, 5.01, 21.67], [-1.81, 1.16, 21.79], [-1.75, 3.68, 21.63], [-1.79, 2.51, 23.41], [-3.39, 3.94, 23.57], [-3.75, 1.44, 23.45], [-3.63, 0.26, 25.16], [-1.73, 1.31, 25.04], [-1.94, 3.97, 25.86], [-3.56, 5.03, 7.65], [-5.34, 1.21, 7.4], [-5.34, 3.82, 7.39], [-5.34, 2.52, 9.05], [-3.56, 3.76, 9.22], [-7.12, 1.26, 9.22], [-0.0, 0.0, 11.07], [-5.34, 1.26, 11.0], [-5.34, 3.78, 11.0], [-5.34, 2.52, 12.79], [0.0, 3.78, 12.79], [-3.56, 1.26, 12.79], [0.0, 0.0, 14.57], [-5.34, 1.26, 14.57], [-5.34, 3.78, 14.57], [-5.34, 2.52, 16.35], [0.0, 3.78, 16.35], [0.0, 1.26, 16.35], [0.0, 0.0, 18.13], [-5.34, 1.26, 18.13], [-5.34, 3.78, 18.13], [-5.34, 2.52, 19.91], [0.0, 3.78, 19.91], [0.0, 1.26, 19.91], [-7.09, 5.04, 21.69], [-5.33, 1.0, 21.46], [-5.38, 3.6, 21.85], [-5.38, 2.71, 23.79], [-0.21, 3.93, 23.68], [-6.97, 1.41, 23.38], [-7.12, 0.22, 25.25], [-5.45, 1.42, 25.44], [-5.33, 4.03, 25.31], [-0.96, 0.21, 46.37], [-3.6, 1.12, 45.73], [-7.08, 2.54, 45.68], [-1.83, 1.57, 45.42], [-5.43, 1.68, 45.21], [-3.83, 4.41, 44.8], [-0.44, 4.18, 45.03], [-2.25, 3.36, 44.85], [-5.8, 4.84, 44.59], [-1.35, 0.72, 43.88], [-4.78, 2.65, 43.57], [-0.26, 3.52, 42.95], [-3.83, 0.03, 42.81], [-5.7, 4.2, 42.59], [-2.1, 4.23, 42.42], [-0.67, 1.7, 42.25], [-4.26, 1.71, 42.08], [-6.09, 0.84, 41.86], [-2.55, 2.4, 41.75], [-5.14, 3.27, 41.07], [-1.48, 0.15, 40.79], [-4.06, 1.02, 40.12], [-0.55, 2.58, 40.04], [-2.36, 1.72, 39.77], [-5.96, 1.72, 39.65], [-4.48, 4.23, 39.4], [-0.95, 4.24, 39.29], [-2.77, 3.38, 39.02], [-6.38, 4.94, 38.93], [-1.83, 0.76, 38.26], [-5.3, 2.67, 37.98], [-0.76, 3.54, 37.31], [-4.37, 0.06, 37.23], [-6.18, 4.24, 36.96], [-2.66, 4.24, 36.84], [-1.18, 1.72, 36.59], [-4.78, 1.72, 36.48], [-6.59, 0.86, 36.21], [-3.08, 2.42, 36.12], [-5.66, 3.28, 35.45], [-2.0, 0.15, 35.18], [-4.58, 1.02, 34.5], [-1.07, 2.58, 34.42], [-2.88, 1.72, 34.15], [-6.48, 1.72, 34.03], [-5.01, 4.23, 33.78], [-1.48, 4.24, 33.67], [-3.29, 3.38, 33.4], [-6.91, 4.94, 33.32], [-2.36, 0.75, 32.66], [-5.84, 2.7, 32.37], [-1.28, 3.56, 31.67], [-4.85, 0.07, 31.57], [-6.7, 4.24, 31.35], [-3.12, 4.31, 31.03], [-1.72, 1.71, 31.08], [-5.26, 1.73, 30.88], [-7.12, 0.91, 30.64], [-3.56, 2.43, 30.54], [-6.19, 3.33, 29.83], [-2.39, 0.25, 29.46], [-5.16, 1.09, 28.94], [-1.54, 2.62, 28.49], [-3.38, 1.74, 28.59], [-7.12, 1.54, 28.66], [-5.52, 4.29, 28.18], [-2.05, 4.22, 27.67], [-3.86, 3.4, 27.9], [-0.13, 5.02, 27.42], [-3.23, 0.72, 27.11]], "relaxed_positions_A": [[-7.12, 5.03, 7.65], [-1.78, 1.21, 7.4], [-1.78, 3.82, 7.39], [-1.78, 2.52, 9.05], [-7.12, 3.76, 9.22], [-3.56, 1.26, 9.22], [-3.56, 0.0, 11.07], [-1.78, 1.26, 11.0], [-1.78, 3.78, 11.0], [-1.78, 2.52, 12.79], [-3.56, 3.78, 12.79], [0.0, 1.26, 12.79], [-3.56, 0.0, 14.57], [-1.78, 1.26, 14.57], [-1.78, 3.78, 14.57], [-1.78, 2.52, 16.35], [-3.56, 3.78, 16.35], [-3.56, 1.26, 16.35], [-3.56, 0.0, 18.13], [-1.78, 1.26, 18.13], [-1.78, 3.78, 18.13], [-1.78, 2.52, 19.91], [-3.56, 3.78, 19.91], [-3.56, 1.26, 19.91], [-3.6, 5.01, 21.67], [-1.81, 1.15, 21.79], [-1.75, 3.68, 21.63], [-1.79, 2.5, 23.41], [-3.38, 3.95, 23.57], [-3.74, 1.45, 23.45], [-3.64, 0.26, 25.16], [-1.73, 1.32, 25.05], [-1.93, 3.97, 25.86], [-3.56, 5.03, 7.65], [-5.34, 1.21, 7.4], [-5.34, 3.82, 7.39], [-5.34, 2.52, 9.05], [-3.56, 3.76, 9.22], [-7.12, 1.26, 9.22], [-0.0, 0.0, 11.07], [-5.34, 1.26, 11.0], [-5.34, 3.78, 11.0], [-5.34, 2.52, 12.79], [0.0, 3.78, 12.79], [-3.56, 1.26, 12.79], [0.0, 0.0, 14.57], [-5.34, 1.26, 14.57], [-5.34, 3.78, 14.57], [-5.34, 2.52, 16.35], [0.0, 3.78, 16.35], [0.0, 1.26, 16.35], [0.0, 0.0, 18.13], [-5.34, 1.26, 18.13], [-5.34, 3.78, 18.13], [-5.34, 2.52, 19.91], [0.0, 3.78, 19.91], [0.0, 1.26, 19.91], [-7.09, 5.03, 21.69], [-5.33, 1.01, 21.48], [-5.38, 3.6, 21.85], [-5.38, 2.72, 23.79], [-0.21, 3.93, 23.68], [-6.97, 1.41, 23.38], [-7.12, 0.22, 25.25], [-5.45, 1.44, 25.45], [-5.33, 4.04, 25.31], [-0.96, 0.21, 46.37], [-3.6, 1.12, 45.74], [-7.08, 2.54, 45.69], [-1.83, 1.57, 45.43], [-5.43, 1.68, 45.21], [-3.83, 4.42, 44.81], [-0.44, 4.18, 45.04], [-2.25, 3.36, 44.86], [-5.8, 4.85, 44.6], [-1.35, 0.72, 43.89], [-4.78, 2.65, 43.57], [-0.27, 3.53, 42.95], [-3.83, 0.03, 42.81], [-5.7, 4.2, 42.59], [-2.1, 4.23, 42.43], [-0.67, 1.7, 42.26], [-4.26, 1.71, 42.08], [-6.09, 0.84, 41.86], [-2.56, 2.4, 41.75], [-5.14, 3.27, 41.07], [-1.48, 0.15, 40.8], [-4.06, 1.02, 40.13], [-0.55, 2.58, 40.04], [-2.36, 1.72, 39.77], [-5.96, 1.72, 39.66], [-4.48, 4.24, 39.41], [-0.96, 4.24, 39.29], [-2.77, 3.38, 39.02], [-6.38, 4.94, 38.94], [-1.84, 0.76, 38.27], [-5.31, 2.67, 37.99], [-0.76, 3.54, 37.32], [-4.37, 0.06, 37.24], [-6.19, 4.24, 36.96], [-2.66, 4.24, 36.85], [-1.18, 1.72, 36.6], [-4.78, 1.72, 36.48], [-6.59, 0.86, 36.22], [-3.08, 2.42, 36.13], [-5.66, 3.28, 35.46], [-2.01, 0.15, 35.18], [-4.58, 1.02, 34.51], [-1.07, 2.58, 34.43], [-2.89, 1.72, 34.16], [-6.48, 1.72, 34.04], [-5.01, 4.24, 33.79], [-1.48, 4.24, 33.68], [-3.3, 3.38, 33.41], [-6.91, 4.94, 33.32], [-2.35, 0.75, 32.67], [-5.84, 2.7, 32.37], [-1.28, 3.57, 31.67], [-4.85, 0.07, 31.58], [-6.7, 4.24, 31.35], [-3.12, 4.31, 31.03], [-1.71, 1.71, 31.08], [-5.25, 1.74, 30.89], [-7.12, 0.91, 30.65], [-3.55, 2.43, 30.54], [-6.19, 3.33, 29.84], [-2.39, 0.25, 29.46], [-5.15, 1.1, 28.95], [-1.54, 2.62, 28.48], [-3.36, 1.74, 28.58], [-7.1, 1.55, 28.66], [-5.51, 4.3, 28.19], [-2.04, 4.22, 27.66], [-3.86, 3.4, 27.9], [-0.12, 5.02, 27.42], [-3.23, 0.71, 27.1]], "largest_force_eV_per_A": 0.008}, "notes_on_the_results": {"warnings": ["ZnTiO₃'s bare levels, and so the dipole, are those of its partly filled plane, and may be far from a real surface's. So may the line-up, where the crystals hardly bond."]}, "run_times": ["structure search with the learned potential PET-MAD and D3 (136 atoms): 330 s on 16 vCPUs (AMD EPYC).", "r²SCAN+rVV10 potentials and edges of a bulk crystal in our DFT code, 2 runs (3 to 10 atoms): 7 to 10 s each on 16 vCPUs (AMD EPYC, Intel Xeon).", "HSE06 band edges of a bulk crystal in our DFT code, 2 runs (3 to 10 atoms): 8 to 10 s each on 16 vCPUs (AMD EPYC, Intel Xeon).", "r²SCAN+rVV10 relaxation of a slab in our DFT code, 3 runs (66 to 136 atoms): 74 to 668 s each on 16 vCPUs (Intel Xeon).", "r²SCAN+rVV10 single point of a slab in our DFT code, 3 runs (66 to 136 atoms): 78 to 141 s each on 16 vCPUs (AMD EPYC, Intel Xeon)."]}